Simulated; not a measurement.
{"material": "P6₃/mmc V₂GaC(0001) on R-3 Ba₂BiSbO₆(10-11)", "family": "metals on semiconductors and insulators", "design": {"substrate": "Ba2BiSbO6", "film": "V2GaC", "fit": 1}, "method": "One abrupt interface between two stoichiometric slabs in vacuum, at 0 K, with the film strained to the substrate. Indices are on the axes of each space group's standard setting. Each crystal was relaxed beforehand in r²SCAN+rVV10 in VASP. The learned potential PET-MAD ranked its faces and endings, and with D3 chose the arrangement, and but for magnetic metals and some other magnets set the film's thinning and inner displacements and each slab's far face, which DFT holds as they are. r²SCAN+rVV10 in our DFT code (PAW, 480 eV, dipole correction) relaxed up to 6 Å on each side of the interface, and the same atoms of each slab alone, for up to three pairs of endings. The values are those of the pair with the highest work of separation less the cost of its two cuts, which is the potential's less what the bare slabs gain in DFT. Band edges are those of the unstrained bulk crystals in HSE06, plus any spin–orbit shift, lined up by the atoms' potentials in each slab's middle, and followed to the interface along any field there. The spin–orbit shifts of Ba₂BiSbO₆ are HSE06's own, on that build. They're how far the whole zone's edges move, against the mean potential, when the coupling is turned on.", "check_against_measurements": {"summary": "The barriers were compared with published measurements on 249 pairs, whatever face was measured and with a pair's two barriers related by its measured gap, and were 0.45 eV off for electrons and 0.53 for holes (root mean square), with the largest misses on wide gaps. Their differences between two substrates under one metal beat predicting none, though for electrons only narrowly without the gaps of over 5 eV, but those between two metals on one substrate didn't: they were 0.44 eV off against 0.38, though 70% of those measured at 0.2 eV or more had the right sign. The works were compared with those of 62 pairs, mostly from liquid drops on ceramics or glass and then raised by 28% (the median by which the solid metals' calculated surface energies exceed their liquids' measured surface tensions), and were 0.76 J/m² too high on average, most of all on nitrides, SiC and diamond, and their differences were worse than predicting none (1.04 against 0.54 J/m²). The dipole is unchecked. Where two metals' barriers were calculated to differ by 0.65 eV or more, the measured difference was typically a third of that, so a ranking of metals is the calculation's, and may not hold in real contacts. The 25 electron barriers that were calculated at 0.6 eV or less, with 1.5 eV or more for holes, were 0.5 eV too low on average. About a fifth of the library was added after this comparison: most of its magnets, ordered alloys and semimetals, every crystal of over 24 atoms, and those with Pr, Nd or a noble gas. Eleven electron barriers with those metals, seven of them Cr's, were then 0.77 eV off, or 0.43 without Cr on BN, which was 2.2 eV too low. Three more were stopped unfinished.", "properties": {"electron barrier": {"bar": "missed, with an error in a change of substrate of 0.63 eV, against a bar of 0.40 and 1.31 for predicting no change", "least_change_taken_as_resolved": "0.65 eV"}, "hole barrier": {"bar": "missed, with an error in a change of substrate of 0.80 eV, against a bar of 0.40 and 1.71 for predicting no change", "least_change_taken_as_resolved": "0.8 eV"}}, "failed": {"a barrier's change between two metals on one substrate": "an error of 0.44 eV, against a bar of 0.40 and 0.38 for predicting no change", "work of separation": "an error in a change of 1.04 J/m², against a bar of 0.45 and 0.54 for predicting no change"}}, "known_limit": "Against measurements of liquid metals on crystals with a gap, this method's works of separation did worse than predicting no change. They are those of ideal, clean faces, and can be many times the measured ones, above all on diamond, SiC and nitrides.", "warnings": ["Nothing tests how far the two crystals would react in time, or whether this interface could be grown. Other faces, endings or oxygen contents can give very different values."], "caution": "Some of these results are doubtful; see the notes after them.", "substrate": {"formula": "Ba2BiSbO6", "space_group": "R-3", "lattice_lengths_A": [6.066, 6.066, 14.669], "face": "(10-11)", "cells_in_the_ending": 2, "outer_planes_before_relaxing": "Bi, Ba₂O₄ at 1.2 Å, O₂ at 1.6 Å, Sb₂ at 2.5 Å", "on_the_relaxed_bare_face": "each element's outermost atom lies at a depth of 0.0 Å for Bi, 0.7 Å for O, 1.0 Å for Ba and 2.2 Å for Sb", "hse06_gap_eV": 2.59, "r2scan_rvv10_gap_without_spin_orbit_coupling_eV": 2.34, "spin_orbit_coupling_included": true, "bare_ionisation_energy_eV": 3.92, "bare_electron_affinity_eV": 1.33}, "film": {"formula": "V2GaC", "space_group": "P6_3/mmc", "lattice_lengths_A": [2.912, 2.912, 12.758], "face": "(0001)", "cells_in_the_ending": 1, "outer_planes_before_relaxing": "V, C at 1.1 Å, V at 2.2 Å", "on_the_relaxed_bare_face": "each element's outermost atom lies at a depth of 0.0 Å for V, 1.0 Å for C and 4.1 Å for Ga", "note": "The lattice lengths are the unstrained crystal's, and the bare levels the strained film's.", "bare_work_function_eV": 4.79}, "fit": "8 cells of V₂GaC(0001) on 2 of Ba₂BiSbO₆(10-11), with [11-20] along [1-10-1], in 63.0 Å² and 144 atoms; the film is strained by +4.2% and +3.0% in the plane and −2.9% along its normal", "values": {"electron_barrier_eV": 0.74, "hole_barrier_eV": 1.86, "work_of_separation_J_per_m2": 3.27, "shortest_distance_across_A": 1.96, "interface_dipole_eV": 2.73}, "standard_errors": {}, "definitions": {"electron_barrier_eV": "The substrate's conduction edge less the Fermi level.", "hole_barrier_eV": "The Fermi level less the substrate's valence edge.", "work_of_separation_J_per_m2": "The energy to part the interface into two relaxed slabs, with the film still strained.", "shortest_distance_across_A": "The shortest distance between an atom of the substrate and one of the film.", "interface_dipole_eV": "How far joining raises the film's levels against the substrate's, from where a common vacuum level puts them."}, "search": ["the learned potential PET-MAD, with D3's dispersion, relaxed 32 placings of 2 pairs of endings, and has a work of separation of 2.87 J/m² for this one", "Ba₂BiSbO₆(10-11) is made neutral by a partly filled outer plane, and ends, before relaxing and in 2 cells of its face, in Bi, Ba₂O₄ at 1.2 Å, O₂ at 1.6 Å, Sb₂ at 2.5 Å", "V₂GaC ends, before relaxing and in one cell of its face, in V, C at 1.1 Å, V at 2.2 Å"], "other_endings": [], "bonding": "shortest distance across 1.96 Å (V–O, the film's atom first); contacts within 1.17 times their covalent radii and 0.7 Å of both atoms' shortest: V–O 19.0 per nm² at 1.96–2.10 Å, V–Bi 1.6 per nm² at 2.73 Å", "structure": {"cell_A": [[6.014, 0.0, 0.0], [-0.103, 10.476, 0.0], [0.0, 0.0, 46.08]], "symbols": "Bi O O Ba Ba O O O O Sb Sb O O O O Ba Ba O O Bi Bi O O Ba Ba O O O O Sb Sb O O O O Ba Ba O O Bi Bi O O Ba Ba O O O O Sb Sb O O O O Ba Ba O O Bi Bi O O Ba Ba O O O O Sb Sb O O O O Ba Ba O O Bi Ga V C V Ga V C V Ga V C V Ga V C V Ga V C V Ga V C V Ga V C V Ga V C V Ga V C V Ga V C V Ga V C V Ga V C V Ga V C V Ga V C V Ga V C V Ga V C V", "substrate_atoms": 80, "positions_from_the_learned_potential_A": [[5.88, 6.92, 7.02], [5.77, 5.0, 7.73], [2.93, 10.01, 7.86], [2.81, 4.64, 8.03], [5.66, 0.25, 8.06], [4.38, 2.53, 8.3], [1.58, 7.28, 8.14], [1.23, 2.55, 8.28], [4.52, 7.66, 8.38], [5.82, 3.44, 9.23], [2.8, 8.64, 9.18], [4.43, 4.51, 10.2], [1.17, 9.49, 10.0], [1.17, 4.5, 10.24], [4.04, 9.7, 10.38], [2.78, 1.59, 10.28], [5.88, 6.92, 10.58], [5.83, 2.01, 10.64], [2.82, 7.25, 10.59], [2.87, 5.17, 11.71], [5.78, 10.43, 11.7], [2.9, 3.14, 12.8], [5.86, 8.38, 12.8], [5.88, 3.43, 12.95], [2.82, 8.67, 12.95], [1.65, 0.63, 13.06], [4.6, 5.87, 13.06], [4.45, 0.82, 13.27], [1.39, 6.06, 13.27], [2.9, 1.7, 14.18], [5.86, 6.93, 14.18], [1.36, 2.57, 15.09], [4.31, 7.81, 15.09], [4.16, 2.76, 15.31], [1.1, 8.0, 15.31], [5.84, 10.44, 15.42], [2.89, 5.2, 15.42], [2.91, 0.25, 15.56], [5.86, 5.49, 15.56], [5.91, 3.45, 16.66], [2.85, 8.69, 16.66], [5.96, 1.42, 17.75], [2.9, 6.65, 17.75], [2.92, 1.71, 17.9], [5.88, 6.94, 17.9], [4.6, 9.38, 18.0], [1.65, 4.14, 18.0], [1.39, 9.57, 18.22], [4.45, 4.33, 18.22], [5.86, 10.45, 19.13], [2.9, 5.21, 19.13], [4.42, 0.85, 20.04], [1.36, 6.08, 20.04], [1.21, 1.04, 20.26], [4.16, 6.28, 20.26], [2.89, 8.71, 20.36], [5.95, 3.47, 20.36], [5.86, 9.0, 20.51], [2.91, 3.76, 20.51], [3.04, 1.77, 21.67], [-0.06, 6.95, 21.59], [2.8, 10.32, 23.11], [0.1, 4.91, 22.67], [0.07, 0.18, 22.62], [2.92, 5.11, 22.8], [2.01, 7.6, 22.72], [4.79, 2.48, 22.74], [4.89, 8.37, 23.31], [1.51, 2.52, 23.56], [3.1, 8.56, 24.07], [0.03, 3.67, 24.22], [0.87, 9.81, 26.86], [4.06, 6.16, 24.87], [3.97, 10.06, 26.93], [1.42, 4.93, 25.16], [0.21, 7.35, 25.56], [2.49, 1.14, 25.67], [2.37, 7.18, 26.93], [0.84, 2.63, 27.59], [3.31, 4.97, 26.4], [5.33, 0.02, 39.06], [3.73, 9.62, 37.03], [5.24, 8.75, 35.98], [5.33, 0.02, 34.93], [3.73, 9.62, 32.85], [5.31, 0.01, 30.74], [5.24, 8.76, 29.59], [3.77, 9.72, 28.57], [0.79, 2.64, 39.06], [5.31, 1.76, 37.03], [0.81, 0.89, 35.98], [0.79, 2.64, 34.93], [5.29, 1.7, 32.88], [0.79, 2.6, 30.89], [0.8, 0.84, 29.72], [5.42, 1.91, 28.73], [2.32, 0.02, 39.06], [0.72, 9.62, 37.03], [2.24, 8.75, 35.98], [2.32, 0.02, 34.93], [0.72, 9.62, 32.84], [2.34, 0.01, 30.74], [2.25, 8.76, 29.58], [0.75, 9.64, 28.55], [3.8, 2.64, 39.06], [2.3, 1.76, 37.03], [3.82, 0.89, 35.98], [3.8, 2.64, 34.93], [2.33, 1.7, 32.88], [3.81, 2.58, 30.83], [3.82, 0.92, 29.65], [2.19, 1.94, 28.83], [5.28, 5.25, 39.06], [3.78, 4.38, 37.03], [5.29, 3.51, 35.98], [5.28, 5.26, 34.93], [3.78, 4.37, 32.9], [5.3, 5.26, 30.87], [5.3, 3.53, 29.84], [3.77, 4.41, 28.86], [0.74, 7.87, 39.06], [5.26, 7.0, 37.03], [0.76, 6.13, 35.98], [0.74, 7.87, 34.93], [5.26, 7.06, 32.86], [0.74, 7.91, 30.73], [0.77, 6.11, 29.76], [5.24, 6.87, 28.84], [2.27, 5.25, 39.06], [0.77, 4.38, 37.03], [2.29, 3.51, 35.98], [2.27, 5.26, 34.93], [0.77, 4.38, 32.91], [2.23, 5.29, 30.88], [2.28, 3.57, 29.89], [0.78, 4.28, 28.73], [3.75, 7.87, 39.06], [2.25, 7.0, 37.03], [3.77, 6.13, 35.98], [3.75, 7.87, 34.93], [2.24, 7.08, 32.86], [3.74, 7.94, 30.74], [3.73, 6.13, 29.85], [2.26, 6.92, 28.61]], "relaxed_positions_A": [[5.88, 6.92, 7.02], [5.77, 5.0, 7.73], [2.93, 10.01, 7.86], [2.81, 4.64, 8.03], [5.66, 0.25, 8.06], [4.38, 2.53, 8.3], [1.58, 7.28, 8.14], [1.23, 2.55, 8.28], [4.52, 7.66, 8.38], [5.82, 3.44, 9.23], [2.8, 8.64, 9.18], [4.43, 4.51, 10.2], [1.17, 9.49, 10.0], [1.17, 4.5, 10.24], [4.04, 9.7, 10.38], [2.78, 1.59, 10.28], [5.88, 6.92, 10.58], [5.83, 2.01, 10.64], [2.82, 7.25, 10.59], [2.87, 5.17, 11.71], [5.78, 10.43, 11.7], [2.9, 3.14, 12.8], [5.86, 8.38, 12.8], [5.88, 3.43, 12.95], [2.82, 8.67, 12.95], [1.65, 0.63, 13.06], [4.6, 5.87, 13.06], [4.45, 0.82, 13.27], [1.39, 6.06, 13.27], [2.9, 1.7, 14.18], [5.86, 6.93, 14.18], [1.36, 2.57, 15.09], [4.31, 7.81, 15.09], [4.16, 2.76, 15.31], [1.1, 8.0, 15.31], [5.84, 10.44, 15.42], [2.89, 5.2, 15.42], [2.91, 0.25, 15.56], [5.86, 5.49, 15.56], [5.91, 3.45, 16.66], [2.85, 8.69, 16.66], [5.96, 1.42, 17.75], [2.9, 6.65, 17.75], [2.92, 1.71, 17.9], [5.88, 6.94, 17.9], [4.6, 9.38, 18.0], [1.65, 4.14, 18.0], [1.39, 9.57, 18.22], [4.45, 4.33, 18.22], [5.86, 10.45, 19.13], [2.9, 5.21, 19.13], [4.42, 0.85, 20.04], [1.36, 6.08, 20.04], [1.21, 1.04, 20.26], [4.16, 6.28, 20.26], [2.89, 8.71, 20.36], [5.95, 3.47, 20.36], [5.86, 9.0, 20.51], [2.91, 3.76, 20.51], [3.05, 1.7, 21.67], [-0.07, 6.93, 21.62], [2.89, 10.26, 22.84], [-0.27, 4.84, 22.65], [0.14, 0.08, 22.65], [2.95, 5.11, 22.87], [1.91, 7.62, 22.84], [4.72, 2.26, 22.9], [4.88, 8.31, 23.27], [1.53, 2.5, 23.45], [3.13, 8.54, 24.12], [0.03, 3.56, 24.21], [0.22, 10.45, 27.55], [3.66, 6.7, 24.96], [3.28, 10.5, 27.55], [1.28, 4.92, 24.86], [0.26, 7.09, 25.37], [3.16, 1.57, 25.35], [1.7, 7.84, 27.56], [1.84, 2.47, 27.55], [3.46, 5.04, 26.51], [6.37, -0.05, 39.01], [4.77, 9.55, 36.98], [6.28, 8.68, 35.94], [6.37, -0.05, 34.88], [4.76, 9.53, 32.85], [6.36, -0.06, 30.81], [6.26, 8.7, 29.77], [4.76, 9.72, 28.63], [1.83, 2.57, 39.01], [6.35, 1.7, 36.98], [1.85, 0.82, 35.94], [1.83, 2.57, 34.88], [6.33, 1.71, 32.85], [1.84, 2.58, 30.83], [1.83, 0.82, 29.82], [6.44, 1.64, 28.66], [3.36, -0.05, 39.01], [1.76, 9.55, 36.98], [3.27, 8.68, 35.94], [3.36, -0.05, 34.88], [1.75, 9.55, 32.86], [3.34, -0.07, 30.81], [3.27, 8.7, 29.75], [1.74, 9.57, 28.63], [4.84, 2.57, 39.01], [3.34, 1.7, 36.98], [4.85, 0.82, 35.94], [4.84, 2.57, 34.88], [3.35, 1.7, 32.85], [4.84, 2.55, 30.76], [4.86, 0.83, 29.79], [3.27, 1.64, 28.73], [6.31, 5.19, 39.01], [4.82, 4.32, 36.98], [6.33, 3.44, 35.94], [6.31, 5.19, 34.88], [4.81, 4.32, 32.83], [6.33, 5.2, 30.78], [6.34, 3.43, 29.76], [4.87, 4.36, 28.75], [1.78, 7.81, 39.01], [6.3, 6.93, 36.98], [1.8, 6.06, 35.94], [1.78, 7.81, 34.88], [6.27, 6.93, 32.84], [1.78, 7.85, 30.82], [1.8, 6.05, 29.73], [6.39, 6.99, 28.75], [3.31, 5.19, 39.01], [1.81, 4.32, 36.98], [3.33, 3.44, 35.94], [3.31, 5.19, 34.88], [1.81, 4.33, 32.85], [3.29, 5.21, 30.76], [3.35, 3.47, 29.73], [1.82, 4.15, 28.66], [4.78, 7.81, 39.01], [3.29, 6.93, 36.98], [4.8, 6.06, 35.94], [4.78, 7.81, 34.88], [3.3, 6.93, 32.84], [4.76, 7.82, 30.73], [4.79, 6.08, 29.71], [3.16, 6.99, 28.66]], "largest_force_eV_per_A": 0.058}, "notes_on_the_results": {"warnings": ["Ba₂BiSbO₆'s bare levels, and so the dipole, are those of its partly filled plane, and may be far from a real surface's. So may the line-up, where the crystals hardly bond.", "The joined cell has rearranged, moving an atom of O in Ba₂BiSbO₆ by 2.9 Å, and another search could end elsewhere.", "The crystals have begun to react or mix, and the values include that. These atoms have lost at least half of their shortest bonds to their own crystal, and are bonded to the other: 4 O of Ba₂BiSbO₆ (from Sb to V).", "The comparison with measurements had no search of the whole zone, and took every spin–orbit shift from r²SCAN, so it doesn't test how the edges of Ba₂BiSbO₆ are found here."]}, "run_times": ["structure search with the learned potential PET-MAD and D3 (144 atoms): 690 s on 16 vCPUs (AMD EPYC).", "r²SCAN+rVV10 potentials and edges of a bulk crystal in our DFT code (10 atoms): 5 s on 16 vCPUs (AMD EPYC).", "HSE06 band edges of a bulk crystal in our DFT code (10 atoms): 11 s on 16 vCPUs (Intel Xeon).", "r²SCAN+rVV10 relaxation of a slab in our DFT code, 4 runs (64 to 144 atoms): 29 to 1,383 s each on 16 vCPUs (AMD EPYC).", "r²SCAN+rVV10 single point of a slab in our DFT code (144 atoms): 203 s on 60 vCPUs (Intel Xeon).", "r²SCAN+rVV10 single point of a slab in our DFT code, 2 runs (64 to 80 atoms): 24 to 90 s each on 16 vCPUs (AMD EPYC).", "HSE06 band edges of Ba₂BiSbO₆, at listed points and over the zone, in our DFT code (10 atoms): 13 s on 16 vCPUs (AMD EPYC).", "HSE06 band edges of Ba₂BiSbO₆ over the zone, without and with spin–orbit coupling, each started from r²SCAN, in our DFT code (10 atoms): 150 s on 16 vCPUs (Intel Xeon)."]}